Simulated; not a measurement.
{"material": "C2/m BaBiO₃(111) on Fm-3m MgO(100)", "family": "junctions of semiconductors and insulators", "design": {"substrate": "MgO", "film": "BaBiO3", "fit": 1}, "method": "One abrupt interface between two stoichiometric slabs in vacuum, at 0 K, with the film strained to the substrate. Indices are on the axes of each space group's standard setting. Each crystal was relaxed beforehand in r²SCAN+rVV10 in VASP. The learned potential PET-MAD ranked its faces and endings, and with D3 chose the arrangement, and but for magnetic metals and some other magnets set the film's thinning and inner displacements and each slab's far face, which DFT holds as they are. r²SCAN+rVV10 in our DFT code (PAW, 480 eV, dipole correction) relaxed up to 6 Å on each side of the interface, and the same atoms of each slab alone, for up to three pairs of endings. The values are those of the pair with the highest work of separation less the cost of its two cuts, which is the potential's less what the bare slabs gain in DFT. Band edges are those of the unstrained bulk crystals in HSE06, plus any spin–orbit shift from r²SCAN in VASP, lined up by the atoms' potentials in each slab's middle, and followed to the interface along any field there.", "check_against_measurements": {"summary": "The valence offsets were compared with published measurements on 103 pairs, whatever face was measured, and the conduction offsets on 40, many of them derived from measured gaps. They were 0.91 and 0.93 eV off (root mean square). Half of the valence offsets were within 0.38 eV, but 19 missed by over 1 eV, and the worst by 3.9 eV. Sorted afterwards, those with a face that is said to be made neutral by a partly filled plane, or with a warning of a field, did no better than predicting no change, and those with a gap of over 6 eV were about 1.2 eV off. The work and the dipole are unchecked. About a fifth of the library was added after this comparison: most of its magnets, ordered alloys and semimetals, every crystal of over 24 atoms, and those with Pr, Nd or a noble gas.", "properties": {"valence offset": {"bar": "missed, with a mean error in a change of 0.92 eV, against a bar of 0.35 and 1.76 for predicting no change", "least_change_taken_as_resolved": "0.95 eV"}, "conduction offset": {"bar": "missed, with a mean error in a change of 0.70 eV, against a bar of 0.35 and 1.42 for predicting no change", "least_change_taken_as_resolved": "0.95 eV"}}}, "known_limit": "Our DFT code often warns that a k-mesh, which is shifted off Γ, lacks the crystal's symmetry. For 107 bulk crystals with that warning, the HSE06 gaps were within 0.1 eV of VASP's. Its effect on the slabs is untested.", "warnings": ["Spin–orbit coupling may close or invert BaBiO₃'s gap, which these edges don't allow for, so they may be out by a few tenths of an eV.", "Nothing tests how far the two crystals would react in time, or whether this interface could be grown. Other faces, endings or oxygen contents can give very different values."], "caution": "Some of these results are doubtful; see the notes after them.", "substrate": {"formula": "MgO", "space_group": "Fm-3m", "lattice_lengths_A": [4.185, 4.185, 4.185], "face": "(100)", "cells_in_the_ending": 1, "outer_planes_before_relaxing": "MgO, MgO at 2.1 Å", "on_the_relaxed_bare_face": "each element's outermost atom lies at a depth of 0.0 Å for O and 0.0 Å for Mg", "hse06_gap_eV": 6.69, "r2scan_rvv10_gap_without_spin_orbit_coupling_eV": 5.78, "spin_orbit_coupling_included": false, "bare_ionisation_energy_eV": 6.3, "bare_electron_affinity_eV": -0.39}, "film": {"formula": "BaBiO3", "space_group": "C2/m", "lattice_lengths_A": [10.615, 6.133, 6.196], "face": "(111)", "cells_in_the_ending": 1, "outer_planes_before_relaxing": "O, O at 0.5 Å, Ba₂Bi₂O at 1.8 Å, O at 2.1 Å (the cut goes through a plane of O₂, and leaves it partly filled, with O)", "on_the_relaxed_bare_face": "each element's outermost atom lies at a depth of 0.0 Å for O, 1.2 Å for Ba and 1.3 Å for Bi", "note": "The lattice lengths are the unstrained crystal's, and the bare levels the strained film's.", "hse06_gap_eV": 0.59, "r2scan_rvv10_gap_without_spin_orbit_coupling_eV": 0.24, "spin_orbit_coupling_included": true, "bare_ionisation_energy_eV": 5.25, "bare_electron_affinity_eV": 4.66}, "fit": "1 cell of BaBiO₃(111) on 6 of MgO(100), with [1-10] along [011], in 52.5 Å² and 188 atoms; the film is strained by +1.8% and −3.5% in the plane and +1.0% along its normal", "values": {"valence_offset_eV": 1.14, "conduction_offset_eV": -4.97, "work_of_separation_J_per_m2": 0.86, "shortest_distance_across_A": 1.99, "interface_dipole_eV": 0.09, "alignment": "straddling (type I), with the lower conduction edge in BaBiO₃ and the higher valence edge in BaBiO₃"}, "standard_errors": {}, "definitions": {"valence_offset_eV": "The film's valence edge less the substrate's.", "conduction_offset_eV": "The film's conduction edge less the substrate's.", "work_of_separation_J_per_m2": "The energy to part the interface into two relaxed slabs, with the film still strained.", "shortest_distance_across_A": "The shortest distance between an atom of the substrate and one of the film.", "interface_dipole_eV": "How far joining raises the film's levels against the substrate's, from where a common vacuum level puts them."}, "search": ["the learned potential PET-MAD, with D3's dispersion, relaxed 32 placings of 2 pairs of endings, and has a work of separation of 1.20 J/m² for this one", "MgO ends, before relaxing and in one cell of its face, in MgO, MgO at 2.1 Å", "BaBiO₃ ends, before relaxing and in one cell of its face, in O, O at 0.5 Å, Ba₂Bi₂O at 1.8 Å, O at 2.1 Å (the cut goes through a plane of O₂, and leaves it partly filled, with O)"], "other_endings": ["in the same DFT with BaBiO₃ ending in O₂, Ba₂Bi₂O at 1.3 Å, O at 1.6 Å, O₂ at 2.7 Å, which ranks 0.10 J/m² behind: valence offset +1.03 eV, conduction offset −5.07 eV, dipole −0.09 eV and work of separation 0.71 J/m², with a bare ionisation energy of 5.17 eV for BaBiO₃ and O–Mg nearest across (its joined cell's furthest atom, of O, moved 0.56 Å)"], "bonding": "shortest distance across 1.99 Å (O–Mg, the film's atom first); contacts within 1.17 times their covalent radii and 0.7 Å of both atoms' shortest: O–Mg 3.8 per nm² at 1.99–2.07 Å, Ba–O 3.8 per nm² at 3.02–3.21 Å, Ba–Mg 7.6 per nm² at 3.58–3.78 Å", "structure": {"cell_A": [[5.918, 0.0, 0.0], [0.0, 8.877, 0.0], [0.0, 0.0, 57.6]], "symbols": "Mg O Mg O Mg O Mg O Mg O Mg O Mg O Mg O Mg O Mg O Mg O Mg O Mg O Mg O Mg O Mg O Mg O Mg O Mg O Mg O Mg O Mg O Mg O Mg O Mg O Mg O Mg O Mg O Mg O Mg O Mg O Mg O Mg O Mg O Mg O Mg O Mg O Mg O Mg O Mg O Mg O Mg O Mg O Mg O Mg O Mg O Mg O Mg O Mg O Mg O Mg O Mg O Mg O Mg O O O O Ba Bi Bi Ba O O O O O O Ba Bi Bi Ba O O O O O O Ba Bi Bi Ba O O O O O O Ba Bi Bi Ba O O O O O O Ba Bi Bi Ba O O O O O O Ba Bi Bi Ba O O O O O O Ba Bi Bi Ba O O O O O O Ba Bi Bi Ba O O O", "substrate_atoms": 108, "positions_from_the_learned_potential_A": [[5.92, 8.88, 7.21], [1.48, 1.48, 7.2], [1.48, 1.48, 9.3], [5.92, 8.88, 9.32], [2.96, 2.96, 11.4], [1.48, 1.48, 11.41], [1.48, 1.48, 13.5], [0.0, 2.96, 13.5], [0.0, 0.0, 15.59], [1.48, 1.48, 15.59], [1.48, 1.48, 17.68], [2.96, 0.0, 17.68], [5.92, 0.0, 19.8], [1.48, 1.48, 19.75], [1.48, 1.44, 21.91], [5.91, 0.0, 21.83], [0.01, 0.0, 24.24], [1.48, 1.52, 23.93], [5.92, 2.96, 7.21], [1.48, 4.44, 7.2], [1.48, 4.44, 9.3], [5.92, 2.96, 9.32], [2.96, 5.92, 11.4], [1.48, 4.44, 11.41], [1.48, 4.44, 13.5], [0.0, 5.92, 13.5], [0.0, 2.96, 15.59], [1.48, 4.44, 15.59], [1.48, 4.44, 17.68], [2.96, 2.96, 17.68], [5.92, 2.95, 19.79], [1.48, 4.44, 19.75], [1.48, 4.44, 21.86], [5.92, 2.97, 21.84], [0.01, 2.95, 23.91], [1.48, 4.44, 23.97], [5.92, 5.92, 7.21], [1.48, 7.4, 7.2], [1.48, 7.4, 9.3], [5.92, 5.92, 9.32], [2.96, 8.88, 11.4], [1.48, 7.4, 11.41], [1.48, 7.4, 13.5], [0.0, 8.88, 13.5], [0.0, 5.92, 15.59], [1.48, 7.4, 15.59], [1.48, 7.4, 17.68], [2.96, 5.92, 17.68], [5.92, 5.93, 19.79], [1.48, 7.4, 19.75], [1.48, 7.44, 21.91], [5.92, 5.91, 21.84], [0.02, 5.93, 23.91], [1.48, 7.36, 23.93], [2.96, 8.88, 7.21], [4.44, 1.48, 7.2], [4.44, 1.48, 9.3], [2.96, 8.88, 9.32], [5.92, 2.96, 11.4], [4.44, 1.48, 11.41], [4.44, 1.48, 13.5], [2.96, 2.96, 13.5], [2.96, 0.0, 15.59], [4.44, 1.48, 15.59], [4.44, 1.48, 17.68], [5.92, 8.88, 17.68], [2.96, 0.0, 19.8], [4.44, 1.48, 19.75], [4.44, 1.45, 21.92], [2.97, 0.0, 21.85], [2.95, 0.0, 24.19], [4.45, 1.54, 23.97], [2.96, 2.96, 7.21], [4.44, 4.44, 7.2], [4.44, 4.44, 9.3], [2.96, 2.96, 9.32], [5.92, 5.92, 11.4], [4.44, 4.44, 11.41], [4.44, 4.44, 13.5], [2.96, 5.92, 13.5], [2.96, 2.96, 15.59], [4.44, 4.44, 15.59], [4.44, 4.44, 17.68], [5.92, 2.96, 17.68], [2.96, 2.95, 19.79], [4.44, 4.44, 19.75], [4.44, 4.44, 21.87], [2.96, 2.97, 21.84], [2.95, 2.94, 23.92], [4.44, 4.44, 24.03], [2.96, 5.92, 7.21], [4.44, 7.4, 7.2], [4.44, 7.4, 9.3], [2.96, 5.92, 9.32], [5.92, 8.88, 11.4], [4.44, 7.4, 11.41], [4.44, 7.4, 13.5], [2.96, 8.88, 13.5], [2.96, 5.92, 15.59], [4.44, 7.4, 15.59], [4.44, 7.4, 17.68], [5.92, 5.92, 17.68], [2.96, 5.93, 19.8], [4.44, 7.4, 19.75], [4.44, 7.43, 21.92], [2.96, 5.91, 21.84], [2.95, 5.93, 23.92], [4.45, 7.33, 23.98], [2.94, 4.61, 50.4], [0.27, 4.56, 50.15], [4.55, 6.75, 48.86], [1.55, 6.54, 49.29], [4.48, 4.6, 49.13], [4.49, 0.13, 49.07], [1.58, 2.65, 49.17], [4.41, 2.47, 48.77], [0.52, 0.16, 48.37], [2.73, 4.76, 47.68], [3.52, 0.1, 47.22], [5.66, 4.6, 47.23], [1.57, 2.45, 46.26], [4.44, 2.43, 46.06], [1.5, 0.16, 46.11], [1.48, 4.57, 46.03], [4.42, 6.74, 46.04], [1.37, 6.69, 45.86], [3.19, 4.55, 44.85], [5.59, 0.39, 44.69], [0.3, 4.29, 44.31], [2.71, 0.14, 44.15], [4.59, 6.87, 43.2], [1.48, 6.79, 42.99], [4.44, 4.55, 42.94], [4.44, 0.11, 42.94], [1.48, 2.3, 42.9], [4.28, 2.22, 42.68], [0.25, 0.08, 41.74], [2.65, 4.8, 41.58], [3.28, 8.7, 41.2], [5.69, 4.54, 41.04], [1.66, 2.4, 40.09], [4.46, 2.32, 39.88], [1.5, 0.08, 39.83], [1.5, 4.51, 39.84], [4.46, 6.71, 39.79], [1.35, 6.62, 39.58], [3.23, 4.48, 38.63], [5.63, 0.33, 38.47], [0.35, 4.23, 38.09], [2.75, 0.07, 37.93], [4.64, 6.81, 36.98], [1.52, 6.73, 36.77], [4.48, 4.48, 36.73], [4.48, 0.04, 36.73], [1.52, 2.24, 36.68], [4.33, 2.15, 36.47], [0.29, 0.01, 35.52], [2.69, 4.73, 35.36], [3.33, 8.63, 34.98], [5.73, 4.48, 34.82], [1.7, 2.34, 33.87], [4.5, 2.26, 33.66], [1.54, 0.01, 33.62], [1.54, 4.45, 33.62], [4.5, 6.64, 33.57], [1.39, 6.56, 33.36], [3.27, 4.42, 32.41], [5.67, 0.26, 32.25], [0.39, 4.16, 31.87], [2.79, 0.01, 31.71], [4.6, 6.74, 30.65], [1.54, 6.69, 30.53], [4.47, 4.4, 30.49], [4.5, 8.87, 30.55], [1.53, 2.12, 30.5], [4.42, 2.13, 30.28], [0.22, 8.81, 29.18], [2.45, 4.46, 29.35], [3.19, 8.69, 28.89], [5.5, 4.42, 28.14], [1.59, 2.09, 27.73], [4.5, 1.92, 27.45], [1.57, 8.84, 27.44], [1.54, 4.42, 27.47], [4.53, 6.91, 27.37], [1.51, 6.7, 27.59], [5.84, 0.01, 26.25], [3.11, 8.87, 26.15]], "relaxed_positions_A": [[5.92, 8.88, 7.21], [1.48, 1.48, 7.2], [1.48, 1.48, 9.3], [5.92, 8.88, 9.32], [2.96, 2.96, 11.4], [1.48, 1.48, 11.41], [1.48, 1.48, 13.5], [0.0, 2.96, 13.5], [0.0, 0.0, 15.59], [1.48, 1.48, 15.59], [1.48, 1.48, 17.68], [2.96, 0.0, 17.68], [5.91, 0.0, 19.79], [1.48, 1.48, 19.79], [1.47, 1.45, 21.91], [5.91, -0.0, 21.9], [0.01, 0.01, 24.18], [1.47, 1.53, 23.97], [5.92, 2.96, 7.21], [1.48, 4.44, 7.2], [1.48, 4.44, 9.3], [5.92, 2.96, 9.32], [2.96, 5.92, 11.4], [1.48, 4.44, 11.41], [1.48, 4.44, 13.5], [0.0, 5.92, 13.5], [0.0, 2.96, 15.59], [1.48, 4.44, 15.59], [1.48, 4.44, 17.68], [2.96, 2.96, 17.68], [5.91, 2.95, 19.78], [1.48, 4.44, 19.78], [1.48, 4.44, 21.85], [5.91, 2.97, 21.87], [0.01, 2.96, 23.91], [1.47, 4.44, 24.03], [5.92, 5.92, 7.21], [1.48, 7.4, 7.2], [1.48, 7.4, 9.3], [5.92, 5.92, 9.32], [2.96, 8.88, 11.4], [1.48, 7.4, 11.41], [1.48, 7.4, 13.5], [0.0, 8.88, 13.5], [0.0, 5.92, 15.59], [1.48, 7.4, 15.59], [1.48, 7.4, 17.68], [2.96, 5.92, 17.68], [5.92, 5.92, 19.78], [1.48, 7.4, 19.79], [1.47, 7.43, 21.91], [5.91, 5.9, 21.87], [0.02, 5.92, 23.9], [1.47, 7.35, 23.97], [2.96, 8.88, 7.21], [4.44, 1.48, 7.2], [4.44, 1.48, 9.3], [2.96, 8.88, 9.32], [5.92, 2.96, 11.4], [4.44, 1.48, 11.41], [4.44, 1.48, 13.5], [2.96, 2.96, 13.5], [2.96, 0.0, 15.59], [4.44, 1.48, 15.59], [4.44, 1.48, 17.68], [5.92, 8.88, 17.68], [2.96, 0.0, 19.79], [4.44, 1.48, 19.79], [4.44, 1.46, 21.92], [2.97, -0.0, 21.91], [2.94, 0.0, 24.13], [4.44, 1.55, 24.05], [2.96, 2.96, 7.21], [4.44, 4.44, 7.2], [4.44, 4.44, 9.3], [2.96, 2.96, 9.32], [5.92, 5.92, 11.4], [4.44, 4.44, 11.41], [4.44, 4.44, 13.5], [2.96, 5.92, 13.5], [2.96, 2.96, 15.59], [4.44, 4.44, 15.59], [4.44, 4.44, 17.68], [5.92, 2.96, 17.68], [2.96, 2.95, 19.78], [4.44, 4.44, 19.78], [4.43, 4.44, 21.86], [2.96, 2.97, 21.88], [2.94, 2.95, 23.92], [4.43, 4.44, 24.1], [2.96, 5.92, 7.21], [4.44, 7.4, 7.2], [4.44, 7.4, 9.3], [2.96, 5.92, 9.32], [5.92, 8.88, 11.4], [4.44, 7.4, 11.41], [4.44, 7.4, 13.5], [2.96, 8.88, 13.5], [2.96, 5.92, 15.59], [4.44, 7.4, 15.59], [4.44, 7.4, 17.68], [5.92, 5.92, 17.68], [2.96, 5.93, 19.78], [4.44, 7.4, 19.79], [4.44, 7.42, 21.92], [2.96, 5.91, 21.88], [2.93, 5.92, 23.91], [4.44, 7.32, 24.07], [2.98, 4.61, 50.28], [0.31, 4.57, 50.04], [4.59, 6.75, 48.74], [1.59, 6.54, 49.17], [4.52, 4.6, 49.01], [4.53, 0.13, 48.95], [1.62, 2.66, 49.05], [4.45, 2.47, 48.65], [0.56, 0.16, 48.25], [2.77, 4.77, 47.57], [3.56, 0.1, 47.11], [5.7, 4.6, 47.11], [1.61, 2.45, 46.14], [4.48, 2.43, 45.94], [1.54, 0.17, 45.99], [1.52, 4.57, 45.91], [4.46, 6.74, 45.92], [1.41, 6.69, 45.74], [3.23, 4.55, 44.73], [5.63, 0.39, 44.57], [0.34, 4.29, 44.19], [2.75, 0.14, 44.03], [4.63, 6.88, 43.08], [1.52, 6.79, 42.87], [4.48, 4.55, 42.83], [4.48, 0.11, 42.83], [1.52, 2.3, 42.78], [4.32, 2.22, 42.57], [0.29, 0.08, 41.62], [2.69, 4.8, 41.47], [3.32, 8.7, 41.08], [5.73, 4.55, 40.92], [1.69, 2.41, 39.97], [4.5, 2.32, 39.76], [1.54, 0.08, 39.72], [1.54, 4.52, 39.72], [4.5, 6.71, 39.67], [1.38, 6.63, 39.46], [3.27, 4.49, 38.51], [5.67, 0.33, 38.36], [0.39, 4.23, 37.97], [2.79, 0.08, 37.81], [4.67, 6.81, 36.86], [1.56, 6.73, 36.65], [4.52, 4.49, 36.61], [4.52, 0.05, 36.61], [1.56, 2.24, 36.56], [4.36, 2.16, 36.35], [0.33, 0.01, 35.4], [2.73, 4.74, 35.25], [3.37, 8.64, 34.86], [5.77, 4.48, 34.7], [1.74, 2.34, 33.75], [4.54, 2.26, 33.54], [1.58, 0.02, 33.5], [1.58, 4.45, 33.5], [4.54, 6.65, 33.46], [1.43, 6.56, 33.24], [3.31, 4.42, 32.29], [5.71, 0.27, 32.14], [0.43, 4.17, 31.75], [2.83, 0.01, 31.59], [4.65, 6.75, 30.62], [1.59, 6.68, 30.43], [4.51, 4.4, 30.33], [4.54, 8.87, 30.42], [1.57, 2.14, 30.42], [4.46, 2.12, 30.19], [0.36, 8.83, 29.21], [2.52, 4.46, 29.24], [3.3, 8.66, 28.75], [5.54, 4.41, 28.06], [1.6, 2.08, 27.7], [4.49, 1.95, 27.23], [1.57, 8.84, 27.4], [1.56, 4.42, 27.37], [4.5, 6.86, 27.05], [1.49, 6.7, 27.58], [5.83, 0.01, 26.25], [3.09, 8.87, 26.11]], "largest_force_eV_per_A": 0.012}, "notes_on_the_results": {"warnings": ["BaBiO₃'s bare levels, and so the dipole, are those of its partly filled plane, and may be far from a real surface's. So may the line-up, where the crystals hardly bond."]}, "run_times": ["structure search with the learned potential PET-MAD and D3 (188 atoms): 363 s on 16 vCPUs (AMD EPYC).", "r²SCAN+rVV10 potentials and edges of a bulk crystal in our DFT code, 2 runs (2 to 10 atoms): 6 s each on 16 vCPUs (Intel Xeon).", "HSE06 band edges of a bulk crystal in our DFT code, 2 runs (2 to 10 atoms): 4 to 16 s each on 16 vCPUs (AMD EPYC).", "r²SCAN+rVV10 relaxation of a slab in our DFT code, 5 runs (80 to 188 atoms): 98 to 2,121 s each on 16 vCPUs (Intel Xeon).", "r²SCAN+rVV10 single point of a slab in our DFT code, 5 runs (80 to 188 atoms): 82 to 585 s each on 16 vCPUs (Intel Xeon)."]}